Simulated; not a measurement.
{"material": "P6₃/mmc Ti₂GaC(10-10) on P3₁21 Te(10-10)", "family": "metals on semiconductors and insulators", "design": {"substrate": "Te", "film": "Ti2GaC", "fit": 1}, "method": "One abrupt interface between two stoichiometric slabs in vacuum, at 0 K, with the film strained to the substrate. Indices are on the axes of each space group's standard setting. Each crystal was relaxed beforehand in r²SCAN+rVV10 in VASP. The learned potential PET-MAD ranked its faces and endings, and with D3 chose the arrangement, and but for magnetic metals and some other magnets set the film's thinning and inner displacements and each slab's far face, which DFT holds as they are. r²SCAN+rVV10 in our DFT code (PAW, 480 eV, dipole correction) relaxed up to 6 Å on each side of the interface, and the same atoms of each slab alone, for up to three pairs of endings. The values are those of the pair with the highest work of separation less the cost of its two cuts, which is the potential's less what the bare slabs gain in DFT. Band edges are those of the unstrained bulk crystals in HSE06, plus any spin–orbit shift from r²SCAN in VASP, lined up by the atoms' potentials in each slab's middle, and followed to the interface along any field there.", "check_against_measurements": {"summary": "The barriers were compared with published measurements on 249 pairs, whatever face was measured and with a pair's two barriers related by its measured gap, and were 0.45 eV off for electrons and 0.53 for holes (root mean square), with the largest misses on wide gaps. Their differences between two substrates under one metal beat predicting none, though for electrons only narrowly without the gaps of over 5 eV, but those between two metals on one substrate didn't: they were 0.44 eV off against 0.38, though 70% of those measured at 0.2 eV or more had the right sign. The works were compared with those of 62 pairs, mostly from liquid drops on ceramics or glass and then raised by 28% (the median by which the solid metals' calculated surface energies exceed their liquids' measured surface tensions), and were 0.76 J/m² too high on average, most of all on nitrides, SiC and diamond, and their differences were worse than predicting none (1.04 against 0.54 J/m²). The dipole is unchecked. Where two metals' barriers were calculated to differ by 0.65 eV or more, the measured difference was typically a third of that, so a ranking of metals is the calculation's, and may not hold in real contacts. The 25 electron barriers that were calculated at 0.6 eV or less, with 1.5 eV or more for holes, were 0.5 eV too low on average. About a fifth of the library was added after this comparison: most of its magnets, ordered alloys and semimetals, every crystal of over 24 atoms, and those with Pr, Nd or a noble gas. Eleven electron barriers with those metals, seven of them Cr's, were then 0.77 eV off, or 0.43 without Cr on BN, which was 2.2 eV too low. Three more were stopped unfinished.", "properties": {"electron barrier": {"bar": "missed, with an error in a change of substrate of 0.63 eV, against a bar of 0.40 and 1.31 for predicting no change", "least_change_taken_as_resolved": "0.65 eV"}, "hole barrier": {"bar": "missed, with an error in a change of substrate of 0.80 eV, against a bar of 0.40 and 1.71 for predicting no change", "least_change_taken_as_resolved": "0.8 eV"}}, "failed": {"a barrier's change between two metals on one substrate": "an error of 0.44 eV, against a bar of 0.40 and 0.38 for predicting no change", "work of separation": "an error in a change of 1.04 J/m², against a bar of 0.45 and 0.54 for predicting no change"}}, "known_limit": "Against measurements of liquid metals on crystals with a gap, this method's works of separation did worse than predicting no change. They are those of ideal, clean faces, and can be many times the measured ones, above all on diamond, SiC and nitrides.", "warnings": ["Nothing tests how far the two crystals would react in time, or whether this interface could be grown. Other faces, endings or oxygen contents can give very different values."], "caution": "Some of these results are doubtful; see the notes after them.", "substrate": {"formula": "Te", "space_group": "P3_121", "lattice_lengths_A": [4.467, 4.467, 5.95], "face": "(10-10)", "cells_in_the_ending": 1, "outer_planes_before_relaxing": "Te, Te at 1.0 Å, Te at 2.1 Å", "hse06_gap_eV": 0.41, "r2scan_rvv10_gap_without_spin_orbit_coupling_eV": 0.34, "spin_orbit_coupling_included": true, "bare_ionisation_energy_eV": 4.7, "bare_electron_affinity_eV": 4.29}, "film": {"formula": "Ti2GaC", "space_group": "P6_3/mmc", "lattice_lengths_A": [3.064, 3.064, 13.316], "face": "(10-10)", "cells_in_the_ending": 1, "outer_planes_before_relaxing": "Ga, Ti₂ at 0.9 Å, C₂ at 1.8 Å, Ti₂Ga at 2.7 Å", "on_the_relaxed_bare_face": "each element's outermost atom lies at a depth of 0.0 Å for Ga, 0.7 Å for Ti and 1.4 Å for C", "note": "The lattice lengths are the unstrained crystal's, and the bare levels the strained film's.", "bare_work_function_eV": 4.16}, "fit": "2 cells of Ti₂GaC(10-10) on 3 of Te(10-10), with [1-210] along [0001], in 79.7 Å² and 134 atoms; the film is strained by +0.6% and −2.9% in the plane and +0.5% along its normal", "values": {"electron_barrier_eV": 0.19, "hole_barrier_eV": 0.22, "work_of_separation_J_per_m2": 1.25, "shortest_distance_across_A": 2.51, "interface_dipole_eV": -0.32}, "standard_errors": {}, "definitions": {"electron_barrier_eV": "The substrate's conduction edge less the Fermi level.", "hole_barrier_eV": "The Fermi level less the substrate's valence edge.", "work_of_separation_J_per_m2": "The energy to part the interface into two relaxed slabs, with the film still strained.", "shortest_distance_across_A": "The shortest distance between an atom of the substrate and one of the film.", "interface_dipole_eV": "How far joining raises the film's levels against the substrate's, from where a common vacuum level puts them."}, "search": ["the learned potential PET-MAD, with D3's dispersion, relaxed 32 placings, and has a work of separation of 1.43 J/m² for this one", "Te ends, before relaxing and in one cell of its face, in Te, Te at 1.0 Å, Te at 2.1 Å", "Ti₂GaC ends, before relaxing and in one cell of its face, in Ga, Ti₂ at 0.9 Å, C₂ at 1.8 Å, Ti₂Ga at 2.7 Å"], "other_endings": [], "bonding": "shortest distance across 2.51 Å (C–Te, the film's atom first); contacts within 1.17 times their covalent radii and 0.7 Å of both atoms' shortest: Ga–Te 2.5 per nm² at 2.63–2.79 Å, Ti–Te 11.3 per nm² at 2.70–3.00 Å", "structure": {"cell_A": [[0.0, 5.95, 0.0], [-13.4, 0.0, 0.0], [0.0, 0.0, 50.4]], "symbols": "Te Te Te Te Te Te Te Te Te Te Te Te Te Te Te Te Te Te Te Te Te Te Te Te Te Te Te Te Te Te Te Te Te Te Te Te Te Te Te Te Te Te Te Te Te Te Te Te Te Te Te Te Te Te Ga Ti Ti C C Ti Ti Ga Ti Ti Ga C C Ti Ti Ga Ti Ti Ga C C Ti Ti Ga Ti Ti Ga C C Ti Ti Ga Ti Ti Ga C C Ti Ti Ga Ga Ti Ti C C Ti Ti Ga Ti Ti Ga C C Ti Ti Ga Ti Ti Ga C C Ti Ti Ga Ti Ti Ga C C Ti Ti Ga Ti Ti Ga C C Ti Ti Ga", "substrate_atoms": 54, "positions_from_the_learned_potential_A": [[-6.18, 5.84, 6.98], [-7.86, 1.9, 7.89], [-6.12, 3.88, 9.0], [-8.36, 5.94, 10.9], [-5.65, 1.98, 11.91], [-8.34, 3.97, 12.94], [-6.11, 0.0, 14.76], [-7.88, 1.98, 15.78], [-6.11, 3.97, 16.81], [-8.34, 0.0, 18.62], [-5.65, 1.98, 19.65], [-8.34, 3.97, 20.68], [-6.11, 0.0, 22.49], [-7.88, 1.98, 23.52], [-6.05, 3.95, 24.6], [-7.98, 5.53, 26.3], [-5.66, 1.69, 28.04], [-7.55, 4.24, 28.9], [-1.72, 5.84, 6.98], [-3.4, 1.9, 7.89], [-1.65, 3.88, 9.0], [-3.89, 5.94, 10.9], [-1.18, 1.98, 11.91], [-3.87, 3.97, 12.94], [-1.64, 0.0, 14.76], [-3.42, 1.98, 15.78], [-1.64, 3.97, 16.81], [-3.87, 0.0, 18.62], [-1.18, 1.98, 19.65], [-3.87, 3.97, 20.68], [-1.64, 0.0, 22.49], [-3.42, 1.98, 23.52], [-1.73, 4.0, 24.53], [-3.94, 5.76, 26.95], [-1.84, 1.74, 27.4], [-3.8, 3.29, 29.71], [-10.65, 5.84, 6.98], [-12.33, 1.9, 7.89], [-10.58, 3.88, 9.0], [-12.83, 5.94, 10.9], [-10.12, 1.98, 11.91], [-12.81, 3.97, 12.94], [-10.57, 0.0, 14.76], [-12.35, 1.98, 15.78], [-10.57, 3.97, 16.81], [-12.81, 0.0, 18.62], [-10.12, 1.98, 19.65], [-12.81, 3.97, 20.68], [-10.57, 0.0, 22.49], [-12.35, 1.98, 23.52], [-10.55, 4.03, 24.64], [-13.15, 0.48, 25.96], [-9.99, 1.0, 28.03], [-13.29, 4.15, 28.02], [-5.06, 3.9, 43.42], [-7.22, 5.38, 42.62], [-2.9, 5.38, 42.62], [-1.67, 3.89, 41.94], [-8.44, 3.89, 41.94], [-9.55, 5.38, 40.98], [-0.57, 5.38, 40.98], [-5.06, 5.37, 40.93], [-7.24, 3.89, 40.09], [-2.88, 3.89, 40.09], [-11.76, 3.89, 40.1], [-1.7, 5.38, 39.23], [-8.42, 5.38, 39.23], [-9.56, 0.92, 38.33], [-0.56, 0.92, 38.33], [-5.06, 0.92, 38.36], [-7.25, 5.38, 37.46], [-2.87, 5.38, 37.46], [-11.76, 5.39, 37.45], [-1.71, 3.89, 36.57], [-8.41, 3.89, 36.57], [-9.56, 5.38, 35.68], [-0.55, 5.38, 35.67], [-5.06, 5.39, 35.7], [-7.26, 3.9, 34.82], [-2.85, 3.89, 34.81], [-11.76, 3.93, 34.8], [-1.72, 5.37, 33.89], [-8.39, 5.39, 33.91], [-9.55, 0.93, 33.02], [-0.58, 0.91, 33.0], [-5.06, 0.89, 33.13], [-7.22, 5.4, 32.15], [-2.9, 5.36, 32.14], [-11.76, 5.39, 32.16], [-1.73, 3.9, 31.24], [-8.33, 3.9, 31.3], [-9.49, 5.44, 30.36], [-0.63, 5.39, 30.39], [-11.64, 3.74, 30.06], [-5.06, 0.92, 43.42], [-7.22, 2.41, 42.62], [-2.9, 2.41, 42.62], [-1.67, 0.92, 41.94], [-8.44, 0.92, 41.94], [-9.55, 2.4, 40.98], [-0.57, 2.4, 40.98], [-5.06, 2.4, 40.93], [-7.24, 0.92, 40.09], [-2.88, 0.92, 40.09], [-11.76, 0.92, 40.1], [-1.7, 2.4, 39.23], [-8.42, 2.4, 39.23], [-9.56, 3.89, 38.33], [-0.56, 3.89, 38.33], [-5.06, 3.89, 38.36], [-7.25, 2.41, 37.46], [-2.87, 2.4, 37.46], [-11.76, 2.41, 37.45], [-1.71, 0.92, 36.57], [-8.41, 0.91, 36.57], [-9.56, 2.4, 35.68], [-0.55, 2.41, 35.67], [-5.06, 2.41, 35.7], [-7.26, 0.92, 34.82], [-2.85, 0.91, 34.82], [-11.76, 0.88, 34.8], [-1.72, 2.4, 33.9], [-8.39, 2.41, 33.91], [-9.54, 3.91, 33.03], [-0.57, 3.88, 33.01], [-5.06, 3.92, 33.16], [-7.21, 2.41, 32.17], [-2.93, 2.37, 32.16], [-11.75, 2.42, 32.46], [-1.81, 0.89, 31.21], [-8.34, 0.94, 31.25], [-9.34, 2.43, 30.28], [-0.96, 2.39, 30.13], [-11.91, 1.1, 30.05]], "relaxed_positions_A": [[-6.18, 5.84, 6.98], [-7.86, 1.9, 7.89], [-6.12, 3.88, 9.0], [-8.36, 5.94, 10.9], [-5.65, 1.98, 11.91], [-8.34, 3.97, 12.94], [-6.11, 0.0, 14.76], [-7.88, 1.98, 15.78], [-6.11, 3.97, 16.81], [-8.34, 0.0, 18.62], [-5.65, 1.98, 19.65], [-8.34, 3.97, 20.68], [-6.11, 0.0, 22.49], [-7.88, 1.98, 23.52], [-6.03, 3.95, 24.56], [-8.05, 5.56, 26.31], [-5.57, 1.73, 27.95], [-7.61, 4.21, 28.88], [-1.72, 5.84, 6.98], [-3.4, 1.9, 7.89], [-1.65, 3.88, 9.0], [-3.89, 5.94, 10.9], [-1.18, 1.98, 11.91], [-3.87, 3.97, 12.94], [-1.64, 0.0, 14.76], [-3.42, 1.98, 15.78], [-1.64, 3.97, 16.81], [-3.87, 0.0, 18.62], [-1.18, 1.98, 19.65], [-3.87, 3.97, 20.68], [-1.64, 0.0, 22.49], [-3.42, 1.98, 23.52], [-1.69, 3.99, 24.52], [-3.92, 5.72, 26.85], [-1.78, 1.63, 27.31], [-3.72, 3.3, 29.67], [-10.65, 5.84, 6.98], [-12.33, 1.9, 7.89], [-10.58, 3.88, 9.0], [-12.83, 5.94, 10.9], [-10.12, 1.98, 11.91], [-12.81, 3.97, 12.94], [-10.57, 0.0, 14.76], [-12.35, 1.98, 15.78], [-10.57, 3.97, 16.81], [-12.81, 0.0, 18.62], [-10.12, 1.98, 19.65], [-12.81, 3.97, 20.68], [-10.57, 0.0, 22.49], [-12.35, 1.98, 23.52], [-10.5, 4.03, 24.6], [-13.08, 0.28, 25.98], [-10.02, 0.98, 28.05], [-13.2, 4.07, 28.03], [-5.05, 3.89, 43.44], [-7.21, 5.38, 42.64], [-2.89, 5.38, 42.64], [-1.67, 3.89, 41.96], [-8.44, 3.89, 41.96], [-9.54, 5.38, 41.01], [-0.57, 5.38, 41.0], [-5.05, 5.37, 40.96], [-7.24, 3.89, 40.11], [-2.87, 3.89, 40.11], [-11.75, 3.89, 40.13], [-1.69, 5.38, 39.25], [-8.41, 5.38, 39.25], [-9.56, 0.91, 38.35], [-0.55, 0.92, 38.35], [-5.05, 0.92, 38.38], [-7.25, 5.38, 37.49], [-2.86, 5.38, 37.48], [-11.75, 5.38, 37.47], [-1.71, 3.89, 36.59], [-8.4, 3.89, 36.59], [-9.56, 5.37, 35.7], [-0.55, 5.38, 35.7], [-5.05, 5.38, 35.72], [-7.26, 3.9, 34.84], [-2.85, 3.88, 34.82], [-11.75, 3.93, 34.83], [-1.7, 5.37, 33.91], [-8.39, 5.38, 33.93], [-9.55, 0.92, 33.03], [-0.57, 0.91, 33.01], [-5.06, 0.89, 33.15], [-7.22, 5.41, 32.18], [-2.89, 5.36, 32.17], [-11.76, 5.4, 32.18], [-1.75, 3.9, 31.25], [-8.29, 3.91, 31.28], [-9.48, 5.44, 30.39], [-0.64, 5.37, 30.38], [-11.65, 3.75, 30.13], [-5.05, 0.92, 43.44], [-7.21, 2.4, 42.64], [-2.89, 2.4, 42.64], [-1.67, 0.92, 41.96], [-8.44, 0.92, 41.96], [-9.54, 2.4, 41.01], [-0.57, 2.4, 41.0], [-5.05, 2.4, 40.96], [-7.24, 0.91, 40.11], [-2.87, 0.91, 40.11], [-11.75, 0.92, 40.13], [-1.69, 2.4, 39.25], [-8.41, 2.4, 39.25], [-9.56, 3.89, 38.35], [-0.55, 3.89, 38.35], [-5.05, 3.89, 38.38], [-7.25, 2.4, 37.49], [-2.86, 2.4, 37.48], [-11.75, 2.41, 37.47], [-1.71, 0.91, 36.59], [-8.4, 0.91, 36.59], [-9.56, 2.4, 35.7], [-0.55, 2.41, 35.7], [-5.05, 2.41, 35.72], [-7.26, 0.92, 34.83], [-2.85, 0.91, 34.82], [-11.76, 0.88, 34.84], [-1.71, 2.4, 33.91], [-8.39, 2.41, 33.92], [-9.54, 3.91, 33.03], [-0.56, 3.87, 32.99], [-5.06, 3.91, 33.17], [-7.21, 2.41, 32.21], [-2.92, 2.36, 32.17], [-11.74, 2.4, 32.5], [-1.81, 0.87, 31.23], [-8.34, 0.94, 31.28], [-9.35, 2.43, 30.31], [-1.0, 2.37, 30.11], [-11.94, 1.11, 30.08]], "largest_force_eV_per_A": 0.036}, "notes_on_the_results": {"warnings": ["The joined cell has rearranged, moving an atom of Te in Te by 1.4 Å, and another search could end elsewhere.", "The crystals have begun to react or mix, and the values include that. These atoms have lost at least half of their shortest bonds to their own crystal, and are bonded to the other: 1 Te of Te (from Te to Ti)."]}, "run_times": ["structure search with the learned potential PET-MAD and D3 (134 atoms): 316 s on 16 vCPUs (AMD EPYC).", "r²SCAN+rVV10 potentials and edges of a bulk crystal in our DFT code (3 atoms): 4 s on 16 vCPUs (AMD EPYC).", "HSE06 band edges of a bulk crystal in our DFT code (3 atoms): 7 s on 16 vCPUs (AMD EPYC).", "r²SCAN+rVV10 relaxation of a slab in our DFT code, 3 runs (54 to 134 atoms): 77 to 561 s each on 16 vCPUs (AMD EPYC, Intel Xeon).", "r²SCAN+rVV10 single point of a slab in our DFT code (134 atoms): 205 s on 60 vCPUs (AMD EPYC).", "r²SCAN+rVV10 single point of a slab in our DFT code, 2 runs (54 to 80 atoms): 105 to 157 s each on 16 vCPUs (AMD EPYC, Intel Xeon)."]}